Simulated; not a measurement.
{"property": "how strain changes a point defect's energies", "host": "4H-SiC", "formula": "SiC", "defect": "Ge on a site of Si paired with O on a site of C", "symbol": "Ge_Si–O_C", "method": "Plane-wave PAW DFT, in a supercell of 400 sites with one k-point at Γ, Gaussian smearing of 0.01 eV and no symmetry, at 0 K and without vibrations, dispersion or spin–orbit coupling. Each charge starts from its own lowest site, structure and spin, which a search of many sites, rebonded shapes and random moves had found in r²SCAN and HSE06, without strain and with an older build. HSE06 relaxed the atoms to 0.005 eV/Å without strain, and to 0.01 at each strain of the series. DD-r²SCAN and r²SCAN each moved the atoms again, without strain. Each method has its own lattice and elastic constants, and its cutoff's middle is 510 eV in HSE06, 570 eV in DD-r²SCAN and 570 eV in r²SCAN. DD-r²SCAN is a dielectric-dependent global hybrid on r²SCAN, whose 15.1% of exact exchange is the inverse of r²SCAN's optical permittivity. G₀W₀ gives only the slope of the host's gap, on r²SCAN's orbitals and lattice and among 6×6×2 k-points. Each relaxed cell was searched for lower electronic states, with an open shell's net spin held. A strained one starts from the unstrained structure and magnetic order, so another form may come lower under strain. Dipoles come from the stress less the perfect supercell's, averaged over the defect's own symmetry. Charged formation energies have Kumagai and Oba's correction, with r²SCAN's static permittivity and its slope in the strain. Their dipoles take the band edge's own slope, in place of the program's estimated offset.", "known_error": "Against measurements, and as a share of their mean size, HSE06 missed the volumes of 12 dopants in Si, Ge, GaAs and diamond by 20% on average, the pressure shifts of 16 levels in Si, Ge, GaAs and InP by 19%, and the traceless dipoles of 6 defects in Si and diamond by 26%, with every clear sign right. Most of those levels' shifts are largely the band's own. No other host was checked, and so no oxide or nitride.", "definitions": "Strain and stress are positive in tension. The conventional cell's a lies along x and its b in the plane of x and y, and tensors are listed as xx, yy, zz, yz, xz and xy. The elastic dipole is minus the formation energy's slope in the strain, with the atoms' chemical potentials fixed. The relaxation volume is that energy's slope in the pressure, where 1 Å³ is 6.24 meV/GPa. It's the crystal's change of volume at a fixed number of sites. An atom's listed neighbours are only its nearest, and may leave out bonds that are over about a tenth longer. A charged defect's values depend on where its electrons go, and have the Fermi level tied to the valence band's top unless they name the conduction band. Where a strain splits either edge, dipoles and slopes take its mean, while the series takes the highest valence state and the lowest conduction one. Under biaxial strain the crystal is a film on the named plane with a free face, and under uniaxial stress a bar along the named direction with free sides, both by linear elasticity. Slopes are for the printed orientation under each equivalent plane or direction. The series takes at each sign the one that lowers the energy most, as if the defect could turn. Each charge is oriented and turned by itself, so the difference of two charges' printed slopes needn't be a level's. The values hold only for the printed form and its copies under the host's symmetry. Any form on an unlike site or along an unlike bond (basal instead of along c, or the reverse) wasn't strained, though it can lie close in energy and have slopes of the other sign.", "notes": [], "host_crystal": {"space_group": "P6_3mc", "a_b_c_Å": {"HSE06": [3.073, 3.073, 10.056], "DD-r²SCAN": [3.069, 3.069, 10.048], "r²SCAN": [3.078, 3.078, 10.077]}, "volume_per_atom_Å3": {"HSE06": 10.28, "DD-r²SCAN": 10.25, "r²SCAN": 10.33}, "bulk_modulus_GPa": {"HSE06": 232, "DD-r²SCAN": 235, "r²SCAN": 227}, "elastic_constants_in_HSE06_GPa": {"C11": 528, "C12": 115, "C13": 57, "C33": 577, "C44": 171, "C66": 207}, "band_gap_eV": {"HSE06": 3.15, "DD-r²SCAN": 3.51, "r²SCAN": 2.61}, "gap_under_pressure_meV_per_GPa": {"HSE06": 2.3, "DD-r²SCAN": 3.0, "r²SCAN": 2.3, "G₀W₀": 4.4}, "dipole_to_add_per_unit_charge_for_the_conduction_band_in_HSE06_eV": [-2.6, -2.6, 6.8, 0.0, 0.0, 0.0]}, "states": [{"charge": 2, "net_spin_μB": 0, "structure_in_HSE06": {"point_group_within_0.1_Å": "3m", "in_words": "One Ge has 3 C at 1.89 Å and 1 O at 2.23 Å, and lies 0.20 Å from a site of Si, which in the perfect crystal has 4 neighbours at a mean 1.89 Å. One O has 3 Si at 1.94 Å and 1 Ge at 2.23 Å, and lies on a site of C, which in the perfect crystal has 4 neighbours at a mean 1.88 Å.", "nearest_atoms_Å": ["Ge 0.00 0.00 -1.12", "O 0.00 0.00 1.12", "C 1.60 -0.92 -1.55", "C 0.00 1.84 -1.55", "C -1.60 -0.92 -1.55", "Si 1.61 -0.93 1.65", "Si -1.61 -0.93 1.65", "Si 0.00 1.86 1.65"]}, "Bader_charges_and_volumes_in_HSE06": "Ge +1.62 e and 10.2 Å³; O -1.65 e and 12.8 Å³; the perfect host's C -2.87 e and 16.3 Å³; the perfect host's Si +2.87 e and 4.3 Å³", "elastic_dipole_eV": {"HSE06": [4.7, 4.7, -2.2, 0.0, 0.0, 0.0], "DD-r²SCAN": [4.4, 4.4, -2.3, 0.0, 0.0, 0.0], "r²SCAN": [5.0, 5.0, -1.9, 0.0, 0.0, 0.0]}, "relaxation_volume_Å3": {"HSE06": 1.6, "DD-r²SCAN": 1.4, "r²SCAN": 1.9}, "relaxation_volume_with_the_Fermi_level_at_the_conduction_band_Å3": {"HSE06": 2.3, "DD-r²SCAN": 2.4, "r²SCAN": 2.6}, "slopes_of_the_formation_energy": {"meV_per_%_of_biaxial_strain": {"(0 0 1)": {"HSE06": -98, "DD-r²SCAN": -92, "r²SCAN": -103}}, "meV_per_%_of_strain_under_uniaxial_stress": {"[1 0 0], [1 1 0], [0 1 0]": {"HSE06": -39, "DD-r²SCAN": -37, "r²SCAN": -41}}}}, {"charge": 1, "net_spin_μB": 1, "structure_in_HSE06": {"point_group_within_0.04_Å": "m", "in_words": "One O has 3 Si at 1.82 to 1.84 Å, and lies 0.48 Å from a site of C, which in the perfect crystal has 4 neighbours at a mean 1.88 Å. One Ge has 3 C at 1.92 to 1.93 Å, and lies 0.21 Å from a site of Si, which in the perfect crystal has 4 neighbours at a mean 1.88 Å. The largest moments, in μB, are 0.38 on Ge and 0.10 on O.", "nearest_atoms_Å": ["O 0.00 -1.20 -0.45", "Ge 0.00 1.20 0.45", "Si 0.00 -0.83 -2.24", "Si -1.58 -1.73 0.35", "Si 1.58 -1.73 0.35", "C -1.61 1.97 -0.28", "C 1.61 1.97 -0.28", "C 0.00 1.05 2.37"]}, "Bader_charges_and_volumes_in_HSE06": "O -1.74 e and 12.3 Å³; Ge +1.23 e and 12.2 Å³", "elastic_dipole_eV": {"HSE06": [3.1, 13.2, -0.5, 3.9, 0.0, 0.0], "DD-r²SCAN": [2.8, 13.7, -0.6, 4.3, 0.0, 0.0], "r²SCAN": [3.2, 13.5, -0.4, 3.9, 0.0, 0.0]}, "relaxation_volume_Å3": {"HSE06": 3.6, "DD-r²SCAN": 3.6, "r²SCAN": 3.8}, "relaxation_volume_with_the_Fermi_level_at_the_conduction_band_Å3": {"HSE06": 4.0, "DD-r²SCAN": 4.1, "r²SCAN": 4.2}, "slopes_of_the_formation_energy": {"meV_per_%_of_biaxial_strain": {"(0 0 1)": {"HSE06": -163, "DD-r²SCAN": -166, "r²SCAN": -168}}, "meV_per_%_of_strain_under_uniaxial_stress": {"[1 0 0]": {"HSE06": -4, "DD-r²SCAN": 0, "r²SCAN": -5}, "[1 1 0], [0 1 0]": {"HSE06": -95, "DD-r²SCAN": -99, "r²SCAN": -98}}}}, {"charge": 0, "net_spin_μB": 0, "structure_in_HSE06": {"point_group_within_0.1_Å": "1", "in_words": "One Ge has 3 C at 1.95 to 2.06 Å, and lies 0.24 Å from a site of Si, which in the perfect crystal has 4 neighbours at a mean 1.89 Å. One O has 2 Si at 1.67 Å, and lies 0.75 Å from a site of C, which in the perfect crystal has 4 neighbours at a mean 1.88 Å.", "nearest_atoms_Å": ["Ge 1.05 0.22 0.58", "O -1.05 -0.22 -0.58", "Si -0.61 -0.39 -2.18", "Si -2.18 0.52 0.41", "C 2.70 -0.51 -0.16", "C 1.08 0.44 2.52", "C 1.01 2.15 -0.14"]}, "Bader_charges_and_volumes_in_HSE06": "Ge +1.13 e and 12.2 Å³; O -1.71 e and 11.5 Å³", "elastic_dipole_eV": {"HSE06": [11.9, -0.6, 10.6, -2.2, 5.5, -8.9], "DD-r²SCAN": [12.3, -0.8, 10.8, -2.3, 5.8, -9.2], "r²SCAN": [12.2, -0.2, 10.7, -2.2, 5.5, -8.6]}, "relaxation_volume_Å3": {"HSE06": 5.0, "DD-r²SCAN": 5.1, "r²SCAN": 5.3}, "slopes_of_the_formation_energy": {"meV_per_%_of_biaxial_strain": {"(0 0 1)": {"HSE06": -91, "DD-r²SCAN": -96, "r²SCAN": -100}}, "meV_per_%_of_strain_under_uniaxial_stress": {"[1 0 0]": {"HSE06": -112, "DD-r²SCAN": -117, "r²SCAN": -114}, "[1 1 0]": {"HSE06": 95, "DD-r²SCAN": 97, "r²SCAN": 87}, "[0 1 0]": {"HSE06": -92, "DD-r²SCAN": -95, "r²SCAN": -93}}}}], "levels": [{"transition": "(+2/+1)", "notes": ["These charges' lowest forms are different centres, on unlike sites, along unlike axes or with their parts exchanged. So this level and its shifts hold only if the defect can move from one to the other."], "above_the_valence_band_eV": {"HSE06": 1.81, "DD-r²SCAN": 1.9, "r²SCAN": 1.36}, "growth_of_its_distance_from_the_valence_band_meV_per_GPa": {"HSE06": 12, "DD-r²SCAN": 13, "r²SCAN": 12}, "growth_of_its_distance_from_the_conduction_band_meV_per_GPa": {"HSE06": -10, "DD-r²SCAN": -10, "r²SCAN": -10}}, {"transition": "(+1/0)", "notes": ["These charges' lowest forms are different centres, on unlike sites, along unlike axes or with their parts exchanged. So this level and its shifts hold only if the defect can move from one to the other."], "above_the_valence_band_eV": {"HSE06": 2.18, "DD-r²SCAN": 2.36, "r²SCAN": 1.78}, "growth_of_its_distance_from_the_valence_band_meV_per_GPa": {"HSE06": 9, "DD-r²SCAN": 9, "r²SCAN": 9}, "growth_of_its_distance_from_the_conduction_band_meV_per_GPa": {"HSE06": -7, "DD-r²SCAN": -7, "r²SCAN": -7}}], "agreement_of_the_methods": "Each of the defect's volumes and slopes has 3 methods. Of the 17 that aren't close to zero, they agree on every sign, and their range is a median 7% of the largest size. They agree on the order of the charges' volumes.", "series_in_HSE06": {"hydrostatic_pressure": {"volume_change_%": [-1.5, 0.0, 1.5], "pressure_GPa": [3.6, 0.0, -3.38], "band_gap_eV": [3.153, 3.146, 3.138], "charge_+2": {"change_in_formation_energy_meV": [36, 0, -36], "the_same_at_the_conduction_band_meV": [50, 0, -52], "mean_distance_from_Ge_to_its_3_nearest_C_Å": [1.886, 1.894, 1.902], "mean_distance_from_O_to_its_3_nearest_Si_Å": [1.928, 1.937, 1.945]}, "charge_+1": {"change_in_formation_energy_meV": [79, 0, -78], "the_same_at_the_conduction_band_meV": [86, 0, -86], "mean_distance_from_O_to_its_3_nearest_Si_Å": [1.83, 1.838, 1.847], "mean_distance_from_Ge_to_its_3_nearest_C_Å": [1.917, 1.926, 1.935]}, "charge_0": {"change_in_formation_energy_meV": [108, 0, -110], "mean_distance_from_Ge_to_its_3_nearest_C_Å": [1.977, 1.987, 1.997], "mean_distance_from_O_to_its_2_nearest_Si_Å": [1.668, 1.669, 1.671]}, "(+2/+1)_between_different_centres_above_the_valence_band_eV": [1.849, 1.805, 1.763], "(+1/0)_between_different_centres_above_the_valence_band_eV": [2.21, 2.181, 2.148]}, "biaxial_strain_on_(0 0 1)": {"strain_%": [-2.0, -1.0, 0.0, 1.0, 2.0], "stress_GPa": [-13.7, -6.58, 0.0, 6.06, 11.62], "volume_change_per_unit_strain": 1.8, "band_gap_eV": [2.986, 3.073, 3.146, 3.145, 3.042], "rise_of_the_valence_top_beyond_its_mean_slope_meV": [13, 3, 0, 64, 161], "charge_+2": {"change_in_formation_energy_meV": [214, 103, 0, 24, 106], "the_same_at_the_conduction_band_meV": [-106, -43, 0, 21, -102], "mean_distance_from_Ge_to_its_3_nearest_C_Å": [1.864, 1.879, 1.894, 1.91, 1.928], "mean_distance_from_O_to_its_3_nearest_Si_Å": [1.887, 1.911, 1.937, 1.964, 1.996]}, "charge_+1": {"change_in_formation_energy_meV": [309, 160, 0, -107, -192], "the_same_at_the_conduction_band_meV": [149, 87, 0, -108, -296], "mean_distance_from_O_to_its_3_nearest_Si_Å": [1.824, 1.831, 1.838, 1.845, 1.853], "mean_distance_from_Ge_to_its_3_nearest_C_Å": [1.907, 1.916, 1.926, 1.936, 1.946]}, "charge_0": {"change_in_formation_energy_meV": [126, 78, 0, -104, -233], "mean_distance_from_Ge_to_its_3_nearest_C_Å": [1.965, 1.976, 1.987, 1.997, 2.007], "mean_distance_from_O_to_its_2_nearest_Si_Å": [1.669, 1.669, 1.669, 1.669, 1.67]}, "(+2/+1)_between_different_centres_above_the_valence_band_eV": [1.9, 1.862, 1.805, 1.675, 1.507], "(+1/0)_between_different_centres_above_the_valence_band_eV": [1.998, 2.099, 2.181, 2.184, 2.139]}, "uniaxial_stress_along_[1 0 0]_unless_another_is_named": {"strain_%": [-1.0, 0.0, 1.0], "stress_GPa": [-5.12, 0.0, 4.87], "volume_change_per_unit_strain": 0.71, "band_gap_eV": [3.04, 3.146, 3.069], "rise_of_the_valence_top_beyond_its_mean_slope_meV": [55, 0, 50], "charge_+2": {"change_in_formation_energy_meV": [146, 0, 57], "the_same_at_the_conduction_band_meV": [-67, 0, -97], "mean_distance_from_Ge_to_its_3_nearest_C_Å": [1.888, 1.894, 1.9], "mean_distance_from_O_to_its_3_nearest_Si_Å": [1.927, 1.937, 1.948]}, "charge_+1": {"direction": ["[1 0 0]", null, "[1 1 0]"], "change_in_formation_energy_meV": [56, 0, -53], "the_same_at_the_conduction_band_meV": [-50, 0, -130], "mean_distance_from_O_to_its_3_nearest_Si_Å": [1.83, 1.838, 1.838], "mean_distance_from_Ge_to_its_3_nearest_C_Å": [1.921, 1.926, 1.929]}, "charge_0": {"direction": ["[1 1 0]", null, "[1 0 0]"], "change_in_formation_energy_meV": [-102, 0, -117], "mean_distance_from_Ge_to_its_3_nearest_C_Å": [1.984, 1.987, 1.99], "mean_distance_from_O_to_its_2_nearest_Si_Å": [1.667, 1.669, 1.673]}, "(+2/+1)_between_different_centres_above_the_valence_band_eV": [1.716, 1.805, 1.695], "(+1/0)_between_different_centres_above_the_valence_band_eV": [2.023, 2.181, 2.117]}}, "run_times": ["HSE06 relaxation and search for lower states of the perfect supercell, in the DFT code (400 atoms): 40 s on one H200.", "HSE06 relaxation and search for lower states, in the DFT code, 3 runs (400 atoms): 41 to 55 s each on one H100.", "HSE06 relaxations and searches for lower states under strain of the perfect supercell, in the DFT code, 2 runs (400 atoms): 72 to 78 s each on one H200.", "HSE06 relaxations and searches for lower states under strain of the perfect supercell, in the DFT code, 2 runs (400 atoms): 73 to 140 s each on one H100.", "HSE06 relaxations and searches for lower states under strain, in the DFT code, 3 runs (400 atoms): 265 to 374 s each on one H100.", "DD-r²SCAN relaxation and search for lower states of the perfect supercell, in the DFT code (400 atoms): 55 s on one H200.", "DD-r²SCAN relaxation and search for lower states, in the DFT code, 3 runs (400 atoms): 57 to 61 s each on one H100.", "r²SCAN relaxation and search for lower states of the perfect supercell, in the DFT code (400 atoms): 135 s on 16 vCPUs (AMD EPYC).", "r²SCAN relaxation and search for lower states, in the DFT code, 3 runs (400 atoms): 125 to 252 s each on 16 vCPUs (AMD EPYC, AMD EPYC 9755)."]}